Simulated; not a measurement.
{"formula": "CuMn4InSe8", "space_group": "F-43m", "property": "band gap", "method": {"name": "HSE06, without phonons or spin–orbit coupling", "program": "dft", "known_error": "In our tests HSE06 and r²SCAN disagreed on which magnets are half-metals, as on Co₂MnSi and Co₂FeSi, and we have no test of one spin's gap against measurement."}, "notes": ["HSE06 exaggerates a metal's splitting of the spins, and can make a half-metal of one that really has no such gap, or no moments.", "The calculation keeps the crystal's symmetry, so it could miss a gap that needs orbitals or charges to order, or atoms to pair.", "The remaining notes are on the crystal's structure and ground state.", "Without a U, r²SCAN can turn an insulating sulfide or selenide with moments into a metal, as r²SCAN did GaV₄S₈ in our tests, though most such metals had no gap in HSE06 either.", "r²SCAN can give a metal moments that are too large, or that the real one lacks, and can choose the wrong order."], "caution": "The crystal's structure or ground state is in some doubt; see the notes after the results.", "structure": {"cell": {"a": 10.756}, "sites": [["Cu", "4a", 0, 0, 0], ["In", "4c", 0.25, 0.25, 0.25], ["Mn", "16e", 0.6301, 0.6301, 0.6301], ["Se", "16e", 0.3881, 0.3881, 0.3881], ["Se", "16e", 0.8698, 0.8698, 0.8698]], "relaxed_in": "r²SCAN", "starting_structure": "a guess, made by putting other elements into a known structure and scaling its cell"}, "values": {"band_gap_eV": 0.0, "gap_of_one_spin_eV": 1.1}, "ground_state": {"method": "r²SCAN", "program": "dft", "energy_above_hull_meV_per_atom": 21, "band_gap_eV": 0.0, "magnetic_order": "ferromagnetic"}, "notes_on_the_results": {"notes": ["It is a half-metal in HSE06: the minority spin has a gap of 1.10 eV, with the Fermi level about 0.6 eV above the gap's lower edge.", "In r²SCAN it isn't a half-metal.", "The remaining notes are on the crystal's structure and ground state.", "The Mn ions lie on a symmetry axis and, by a rough count from the net moment, may have their d level partly filled, and no run started from a Jahn–Teller distortion that alternates from ion to ion. So r²SCAN could have missed a gap that needs such a distortion, or an order of the orbitals or charges."]}, "run_times": {"this_property": ["HSE06 single point with band energies (14 atoms, 4×4×4 k-mesh, bands at 2 k-points, spin-polarised): 2.9 min on 16 vCPUs (Intel Xeon).", "HSE06 single point with band energies (14 atoms, 4×4×4 k-mesh, bands at 2 k-points, spin-polarised): 1.8 min on 32 vCPUs (Intel Xeon).", "PBEsol+U single point, 2 runs (14 atoms, 2×2×2 k-mesh, spin-polarised): 5 to 7 s each on 4 vCPUs (Intel Xeon).", "PBEsol+U search for the lowest filling of the orbitals (14 atoms, 2×2×2 k-mesh, spin-polarised, light settings): 8 s on 4 vCPUs (Intel Xeon).", "Together these used 1.8 vCPU-hours."]}}